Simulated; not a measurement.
{"formula": "RbRaVS4", "space_group": "P2_1/m", "property": "effective masses", "method": {"name": "r²SCAN+rVV10 without spin–orbit coupling or phonons, as the bare bands' conductivity masses, averaged over each edge's carriers at 300 K", "program": "The DFT code and BoltzTraP2 26.3.1", "known_error": "In our tests against HSE06 with spin–orbit coupling, r²SCAN's mean masses were 8% off for the electrons of 12 semiconductors and 13% off for the holes of nine, which were mostly too light."}, "notes": ["A carrier's mass is the harmonic mean over directions.", "The distance to the next band is the least at one k-point, among the states within 0.1 eV of the edge.", "Values are capped at 50 mₑ. A heavier mass is only rough, and the interpolation's noise can make it far too light.", "Coordinates of k are in the reciprocal axes of the conventional cell.", "The remaining notes are on the crystal's structure and ground state.", "Nearly all the compounds of Ra from which the hull is built are copies of like elements' compounds, so a missing competing phase is likelier than usual.", "The gap in r²SCAN+rVV10 is typically 20 to 30% too narrow, by our tests."], "values": {"electron_mass_mₑ": 2.6, "electron_masses_by_direction_mₑ": {"along b": 1.5, "at 17° from the normal to the ab plane": 3.5, "at 17° from a": 5.2}, "electron_density_of_states_mass_mₑ": 3.4, "effective_density_of_conduction_states_at_300_K_per_cm3": 1.6e+20, "conduction_bottom_at": "Γ", "distance_to_the_next_conduction_band_eV": 0.09, "hole_mass_mₑ": 1.7, "hole_masses_by_direction_mₑ": {"along b": 0.74, "at 2° from a": 2.8, "at 2° from the normal to the ab plane": "over 50"}, "hole_density_of_states_mass_mₑ": 3.7, "effective_density_of_valence_states_at_300_K_per_cm3": 1.8e+20, "valence_top_at": "zone-boundary point k = (0.5, 0, 0)", "distance_to_the_next_valence_band_eV": 0.04}, "structure": {"cell": {"a": 6.777, "b": 6.811, "c": 9.354, "beta": 108.96}, "sites": [["Rb", "2e", 0.1686, 0.25, 0.4115], ["Ra", "2e", 0.2804, 0.25, 0.9687], ["V", "2e", 0.6739, 0.25, 0.7796], ["S", "2e", 0.829, 0.25, 0.0247], ["S", "2e", 0.8935, 0.25, 0.66], ["S", "4f", 0.5239, 0.0009, 0.2757]], "relaxed_in": "r²SCAN+rVV10", "starting_structure": "a guess, made by putting other elements into another crystal's structure, with its cell estimated from like compounds, by learned potentials and a fit to DFT's volumes"}, "ground_state": {"method": "r²SCAN+rVV10", "program": "dft", "energy_above_hull_meV_per_atom": 0, "magnetic_order": "none"}, "notes_on_the_results": {"notes": ["Holes, whose edge lies at the zone-boundary point k = (0.5, 0, 0): 0.74 mₑ along b, 2.78 at 2° from a and 80 at 2° from the normal to the ab plane, with a harmonic mean of 1.74. Their density-of-states mass, with all bands and valleys, is 3.70 mₑ. At the edge's own wavevector, the next band lies 0.08 eV lower. Among the states within 0.1 eV of the edge, that vertical distance falls to about 0.04 eV."]}, "run_times": {"this_property": ["r²SCAN+rVV10 single point with band energies, 5 runs (14 atoms, 24 k-points): from 14 s (bands at 48 k-points) to 70 s (bands at 258 k-points) on 16 vCPUs (Intel Xeon), summing to 4.0 min.", "r²SCAN+rVV10 single point with band energies (14 atoms, 24 k-points, bands at 2 k-points): 43 s on 4 vCPUs (Intel Xeon).", "BoltzTraP2, band interpolation and Boltzmann transport (14 atoms, 8 bands, 551 irreducible k-points): 7 s on 4 vCPUs (AMD EPYC).", "Together these used 68 vCPU-minutes."]}}